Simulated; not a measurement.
{"material": "P4/mmm FeNi(001) on P6₃/mmc MoTe₂(0001)", "family": "metals on semiconductors and insulators", "design": {"substrate": "MoTe2", "film": "FeNi", "fit": 1}, "method": "One abrupt interface between two stoichiometric slabs in vacuum, at 0 K, with the film strained to the substrate. Indices are on the axes of each space group's standard setting. Each crystal was relaxed beforehand in r²SCAN+rVV10 in VASP. The learned potential PET-MAD ranked its faces and endings, and with D3 chose the arrangement, and but for magnetic metals and some other magnets set the film's thinning and inner displacements and each slab's far face, which DFT holds as they are. r²SCAN+rVV10 in our DFT code (PAW, 480 eV, dipole correction) relaxed up to 6 Å on each side of the interface, and the same atoms of each slab alone, for up to three pairs of endings. The values are those of the pair with the highest work of separation less the cost of its two cuts, which is the potential's less what the bare slabs gain in DFT. Band edges are those of the unstrained bulk crystals in HSE06, plus any spin–orbit shift from r²SCAN in VASP, lined up by the atoms' potentials in each slab's middle, and followed to the interface along any field there.", "check_against_measurements": {"summary": "The barriers were compared with published measurements on 249 pairs, whatever face was measured and with a pair's two barriers related by its measured gap, and were 0.45 eV off for electrons and 0.53 for holes (root mean square), with the largest misses on wide gaps. Their differences between two substrates under one metal beat predicting none, though for electrons only narrowly without the gaps of over 5 eV, but those between two metals on one substrate didn't: they were 0.44 eV off against 0.38, though 70% of those measured at 0.2 eV or more had the right sign. The works were compared with those of 62 pairs, mostly from liquid drops on ceramics or glass and then raised by 28% (the median by which the solid metals' calculated surface energies exceed their liquids' measured surface tensions), and were 0.76 J/m² too high on average, most of all on nitrides, SiC and diamond, and their differences were worse than predicting none (1.04 against 0.54 J/m²). The dipole is unchecked. Where two metals' barriers were calculated to differ by 0.65 eV or more, the measured difference was typically a third of that, so a ranking of metals is the calculation's, and may not hold in real contacts. The 25 electron barriers that were calculated at 0.6 eV or less, with 1.5 eV or more for holes, were 0.5 eV too low on average. About a fifth of the library was added after this comparison: most of its magnets, ordered alloys and semimetals, every crystal of over 24 atoms, and those with Pr, Nd or a noble gas. Eleven electron barriers with those metals, seven of them Cr's, were then 0.77 eV off, or 0.43 without Cr on BN, which was 2.2 eV too low. Three more were stopped unfinished.", "properties": {"electron barrier": {"bar": "missed, with an error in a change of substrate of 0.63 eV, against a bar of 0.40 and 1.31 for predicting no change", "least_change_taken_as_resolved": "0.65 eV"}, "hole barrier": {"bar": "missed, with an error in a change of substrate of 0.80 eV, against a bar of 0.40 and 1.71 for predicting no change", "least_change_taken_as_resolved": "0.8 eV"}}, "failed": {"a barrier's change between two metals on one substrate": "an error of 0.44 eV, against a bar of 0.40 and 0.38 for predicting no change", "work of separation": "an error in a change of 1.04 J/m², against a bar of 0.45 and 0.54 for predicting no change"}}, "known_limit": "Against measurements of liquid metals on crystals with a gap, this method's works of separation did worse than predicting no change. They are those of ideal, clean faces, and can be many times the measured ones, above all on diamond, SiC and nitrides.", "warnings": ["r²SCAN often makes a magnetic metal's moments too large, as it may FeNi's.", "Nothing tests how far the two crystals would react in time, or whether this interface could be grown. Other faces, endings or oxygen contents can give very different values."], "substrate": {"formula": "MoTe2", "space_group": "P6_3/mmc", "lattice_lengths_A": [3.546, 3.546, 14.239], "face": "(0001)", "cells_in_the_ending": 1, "outer_planes_before_relaxing": "Te, Mo at 1.8 Å", "on_the_relaxed_bare_face": "each element's outermost atom lies at a depth of 0.0 Å for Te and 1.8 Å for Mo", "hse06_gap_eV": 1.21, "r2scan_rvv10_gap_without_spin_orbit_coupling_eV": 0.9, "spin_orbit_coupling_included": true, "bare_ionisation_energy_eV": 5.14, "bare_electron_affinity_eV": 3.93}, "film": {"formula": "FeNi", "space_group": "P4/mmm", "lattice_lengths_A": [2.498, 2.498, 3.536], "face": "(001)", "cells_in_the_ending": 1, "outer_planes_before_relaxing": "Ni, Fe at 1.8 Å", "on_the_relaxed_bare_face": "each element's outermost atom lies at a depth of 0.0 Å for Ni and 1.6 Å for Fe", "note": "The lattice lengths are the unstrained crystal's, and the bare levels the strained film's.", "bare_work_function_eV": 4.51}, "fit": "5 cells of FeNi(001) on 3 of MoTe₂(0001), with [110] along [11-20], in 32.7 Å² and 76 atoms; the film is strained by +4.3% and +0.4% in the plane and −2.6% along its normal", "values": {"electron_barrier_eV": 0.4, "hole_barrier_eV": 0.81, "work_of_separation_J_per_m2": 1.48, "shortest_distance_across_A": 2.46, "interface_dipole_eV": 0.18}, "standard_errors": {}, "definitions": {"electron_barrier_eV": "The substrate's conduction edge less the Fermi level.", "hole_barrier_eV": "The Fermi level less the substrate's valence edge.", "work_of_separation_J_per_m2": "The energy to part the interface into two relaxed slabs, with the film still strained.", "shortest_distance_across_A": "The shortest distance between an atom of the substrate and one of the film.", "interface_dipole_eV": "How far joining raises the film's levels against the substrate's, from where a common vacuum level puts them."}, "search": ["the learned potential PET-MAD, with D3's dispersion, relaxed 32 placings of 2 pairs of endings, and has a work of separation of 1.69 J/m² for this one", "MoTe₂ ends, before relaxing and in one cell of its face, in Te, Mo at 1.8 Å", "FeNi ends, before relaxing and in one cell of its face, in Ni, Fe at 1.8 Å", "the potential has no spin, and was given Cr in place of Fe", "in the search, magnetic FeNi kept its bulk's structure throughout"], "other_endings": ["in the same DFT with FeNi ending in Fe, Ni at 1.8 Å, which ranks 0.26 J/m² behind: electron barrier 0.44 eV, hole barrier 0.77 eV, dipole +0.38 eV and work of separation 1.29 J/m², with a bare work function of 4.75 eV for FeNi and Fe–Te nearest across (its joined cell's furthest atom, of Te, moved 0.15 Å)"], "bonding": "shortest distance across 2.46 Å (Ni–Te, the film's atom first); contacts within 1.17 times their covalent radii and 0.7 Å of both atoms' shortest: Ni–Te 15.3 per nm² at 2.46–2.68 Å", "magnetism": ["bulk FeNi is ferromagnetic, with 2.9 µB on Fe and 0.7 µB on Ni and 3.5 µB for each formula unit, which came lowest from 10 collinear starts in VASP's r²SCAN before it was relaxed, by 135 meV for each magnetic atom; longer and non-collinear orders weren't tried, and the real crystal's may differ", "in our DFT code's spheres, which differ from VASP's, its magnetic atoms nearest the interface have 0.6 to 0.7 µB on Ni, against 0.8 µB on Ni at the bare face; inside the slab they have 0.8 µB on Ni and 3.0 µB on Fe", "with spins started as in the bulk, the joined cell has 71.7 µB, and its parts 72.6"], "moments_of_the_structures_atoms_bohr_magnetons": [0.0, 0.0, 0.0, -0.0, 0.0, -0.0, -0.0, 0.0, 0.0, 0.0, -0.02, 0.01, -0.0, 0.0, 0.0, -0.0, 0.0, 0.0, -0.0, 0.0, -0.0, 0.0, -0.01, 0.01, -0.0, 0.0, 0.0, -0.0, 0.0, -0.0, -0.0, 0.0, -0.0, 0.0, -0.01, 0.01, 3.1, 0.81, 2.97, 0.79, 2.97, 0.81, 2.97, 0.64, 3.1, 0.81, 2.97, 0.79, 2.97, 0.8, 2.99, 0.67, 3.1, 0.81, 2.97, 0.79, 2.97, 0.81, 2.99, 0.63, 3.1, 0.81, 2.97, 0.79, 2.97, 0.8, 2.99, 0.67, 3.1, 0.81, 2.97, 0.8, 2.97, 0.81, 2.96, 0.61], "structure": {"cell_A": [[3.546, 0.0, 0.0], [-1.773, 9.212, 0.0], [0.0, 0.0, 53.76]], "symbols": "Te Mo Te Te Mo Te Te Mo Te Te Mo Te Te Mo Te Te Mo Te Te Mo Te Te Mo Te Te Mo Te Te Mo Te Te Mo Te Te Mo Te Fe Ni Fe Ni Fe Ni Fe Ni Fe Ni Fe Ni Fe Ni Fe Ni Fe Ni Fe Ni Fe Ni Fe Ni Fe Ni Fe Ni Fe Ni Fe Ni Fe Ni Fe Ni Fe Ni Fe Ni", "substrate_atoms": 36, "positions_from_the_learned_potential_A": [[1.77, 1.02, 7.27], [-0.01, 2.05, 9.06], [1.77, 1.02, 10.86], [0.0, 2.05, 14.34], [1.77, 1.02, 16.13], [0.0, 2.05, 17.93], [1.77, 1.02, 21.46], [0.0, 2.05, 23.25], [1.77, 1.02, 25.05], [-0.01, 2.07, 28.53], [1.76, 1.05, 30.31], [-0.03, 2.05, 32.15], [-0.0, 4.09, 7.27], [1.77, 5.12, 9.06], [-0.01, 4.09, 10.86], [1.77, 5.12, 14.34], [0.0, 4.09, 16.13], [1.77, 5.12, 17.93], [0.0, 4.09, 21.46], [1.77, 5.12, 23.25], [0.0, 4.09, 25.05], [1.79, 5.12, 28.54], [0.01, 4.11, 30.34], [1.81, 5.15, 32.16], [1.77, 7.17, 7.27], [-0.01, 8.19, 9.06], [1.77, 7.16, 10.86], [0.0, 8.19, 14.34], [1.77, 7.17, 16.13], [0.0, 8.19, 17.93], [1.77, 7.17, 21.46], [0.0, 8.19, 23.25], [1.77, 7.17, 25.05], [0.0, 8.21, 28.52], [1.77, 7.17, 30.3], [-0.0, 8.2, 32.08], [0.74, 2.7, 46.49], [2.52, 2.7, 44.76], [0.74, 2.7, 43.04], [2.52, 2.7, 41.32], [0.74, 2.7, 39.6], [2.52, 2.7, 37.87], [0.74, 2.7, 36.15], [2.52, 2.7, 34.43], [0.74, 6.39, 46.49], [-1.03, 6.39, 44.76], [0.74, 6.39, 43.04], [-1.03, 6.39, 41.32], [0.74, 6.39, 39.6], [-1.03, 6.39, 37.87], [0.74, 6.39, 36.15], [-1.03, 6.39, 34.43], [2.52, 4.55, 46.49], [0.74, 4.55, 44.76], [2.52, 4.55, 43.04], [0.74, 4.55, 41.32], [2.52, 4.55, 39.6], [0.74, 4.55, 37.87], [2.52, 4.55, 36.15], [0.74, 4.55, 34.43], [2.52, 0.86, 46.49], [0.74, 0.86, 44.76], [2.52, 0.86, 43.04], [0.74, 0.86, 41.32], [2.52, 0.86, 39.6], [0.74, 0.86, 37.87], [2.52, 0.86, 36.15], [0.74, 0.86, 34.43], [-1.03, 8.23, 46.49], [0.74, 8.23, 44.76], [-1.03, 8.23, 43.04], [0.74, 8.23, 41.32], [-1.03, 8.23, 39.6], [0.74, 8.23, 37.87], [-1.03, 8.23, 36.15], [0.74, 8.23, 34.43]], "relaxed_positions_A": [[1.77, 1.02, 7.27], [-0.01, 2.05, 9.06], [1.77, 1.02, 10.86], [0.0, 2.05, 14.34], [1.77, 1.02, 16.13], [0.0, 2.05, 17.93], [1.77, 1.02, 21.46], [0.0, 2.05, 23.25], [1.77, 1.02, 25.05], [-0.01, 2.07, 28.54], [1.76, 1.05, 30.32], [-0.03, 2.04, 32.16], [-0.0, 4.09, 7.27], [1.77, 5.12, 9.06], [-0.01, 4.09, 10.86], [1.77, 5.12, 14.34], [0.0, 4.09, 16.13], [1.77, 5.12, 17.93], [0.0, 4.09, 21.46], [1.77, 5.12, 23.25], [0.0, 4.09, 25.05], [1.78, 5.12, 28.55], [0.0, 4.11, 30.35], [1.79, 5.15, 32.16], [1.77, 7.17, 7.27], [-0.01, 8.19, 9.06], [1.77, 7.16, 10.86], [0.0, 8.19, 14.34], [1.77, 7.17, 16.13], [0.0, 8.19, 17.93], [1.77, 7.17, 21.46], [0.0, 8.19, 23.25], [1.77, 7.17, 25.05], [0.01, 8.21, 28.53], [1.79, 7.18, 30.32], [0.02, 8.21, 32.11], [0.74, 2.7, 46.47], [2.51, 2.7, 44.75], [0.74, 2.7, 43.03], [2.51, 2.7, 41.3], [0.74, 2.7, 39.58], [2.52, 2.7, 37.86], [0.76, 2.7, 36.13], [2.54, 2.7, 34.46], [0.74, 6.39, 46.47], [-1.03, 6.39, 44.75], [0.74, 6.39, 43.03], [-1.03, 6.39, 41.3], [0.74, 6.39, 39.58], [-1.03, 6.39, 37.86], [0.74, 6.39, 36.13], [-1.02, 6.37, 34.43], [2.51, 4.54, 46.47], [0.74, 4.54, 44.75], [2.51, 4.54, 43.03], [0.74, 4.54, 41.3], [2.51, 4.54, 39.58], [0.75, 4.54, 37.86], [2.54, 4.55, 36.13], [0.79, 4.55, 34.44], [2.51, 0.86, 46.47], [0.74, 0.86, 44.75], [2.51, 0.86, 43.03], [0.74, 0.86, 41.3], [2.51, 0.86, 39.58], [0.73, 0.86, 37.86], [2.49, 0.86, 36.14], [0.7, 0.87, 34.44], [-1.03, 8.23, 46.47], [0.74, 8.23, 44.75], [-1.03, 8.23, 43.03], [0.74, 8.23, 41.3], [-1.03, 8.23, 39.58], [0.73, 8.23, 37.86], [-1.06, 8.23, 36.13], [0.7, 8.23, 34.47]], "largest_force_eV_per_A": 0.071}, "run_times": ["structure search with the learned potential PET-MAD and D3 (76 atoms): 99 s on 16 vCPUs (AMD EPYC).", "r²SCAN+rVV10 potentials and edges of a bulk crystal in our DFT code (6 atoms): 4 s on 16 vCPUs (AMD EPYC).", "HSE06 band edges of a bulk crystal in our DFT code (6 atoms): 31 s on 16 vCPUs (Intel Xeon).", "r²SCAN+rVV10 relaxation of a slab in our DFT code, 5 runs (36 to 76 atoms): 42 to 1,545 s each on 16 vCPUs (Intel Xeon).", "r²SCAN+rVV10 single point of a slab in our DFT code, 2 runs (76 atoms): 467 to 613 s each on 60 vCPUs (AMD EPYC, Intel Xeon).", "r²SCAN+rVV10 single point of a slab in our DFT code, 3 runs (36 to 40 atoms): 55 to 229 s each on 16 vCPUs (Intel Xeon)."]}